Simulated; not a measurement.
{"material": "amorphous Si₇₇Y₂₃ oxide", "family": "silicate, aluminate and oxynitride glasses", "design": {"Al": 0, "Mg": 0, "Sr": 0, "La": 0, "Y": 23, "Sc": 0, "Ta": 0, "Ti": 0, "nitrogen": 0}, "nominal_atomic_percent": {"Si": 26.69, "Y": 7.97, "O": 65.34}, "method": "One small cell of this glass, which a learned potential quenched from the melt. r²SCAN in the DFT code relaxed the atoms without spin, in a cell whose volume the potential had set, and HSE06 was run on the result. A gap lies between a cell's highest filled and lowest empty levels at Γ, so tail and defect states count. The formation energy is from the elements' crystals and O₂ and N₂ molecules, with no correction. The quench is many orders of magnitude faster than any real melt's, and the glass has no hydrogen or pores, so a deposited film may be denser or lighter. This composition may crystallise or unmix when it is really melted.", "check_against_measurements": "None of these values has been checked against measurements.", "atoms_in_the_cell": {"O": 51, "Si": 21, "Y": 6}, "shows_crystalline_order": false, "formation_energy_ev_per_atom": -3.077, "r2scan_gap_ev": 5.039, "hse06_gap_ev": 6.087, "relaxation": {"converged": true, "steps": 5, "energy_change_ev": -0.079, "largest_force_left_ev_per_angstrom": 0.05}, "structure_from_the_learned_potential": {"cubic_cell_side_angstrom": 10.443, "positions_angstrom": {"O": [[1.739, 4.015, 9.86], [7.452, 6.415, 5.018], [5.312, 10.141, 9.636], [4.244, 5.687, 1.608], [0.539, 9.028, 9.902], [9.691, 4.731, 7.114], [0.745, 8.221, 4.229], [7.998, 8.894, 4.295], [2.744, 4.825, 3.605], [3.922, 5.452, 9.454], [10.118, 0.456, 8.333], [4.223, 3.695, 7.205], [6.901, 4.169, 7.496], [6.4, 5.408, 10.323], [0.186, 3.904, 4.144], [1.261, 3.468, 1.873], [5.437, 0.63, 4.242], [9.666, 4.367, 0.421], [2.594, 1.681, 7.86], [8.4, 2.79, 5.818], [6.932, 7.198, 2.545], [0.623, 8.405, 6.901], [7.694, 8.18, 6.918], [6.105, 1.362, 1.025], [1.65, 5.679, 7.935], [5.628, 2.419, 9.117], [3.594, 1.377, 0.196], [7.498, 9.646, 1.718], [4.881, 7.558, 7.533], [0.964, 6.117, 5.575], [2.998, 8.964, 10.063], [2.969, 7.937, 5.659], [1.751, 6.612, 10.333], [8.297, 0.748, 10.209], [5.607, 8.206, 5.144], [0.23, 1.988, 10.288], [4.489, 9.538, 1.687], [5.874, 1.776, 6.619], [4.53, 3.188, 2.511], [1.661, 3.641, 6.366], [5.344, 5.346, 3.88], [8.392, 7.174, 9.435], [8.75, 2.736, 8.518], [7.77, 4.839, 2.852], [1.502, 8.354, 1.791], [9.376, 7.854, 2.257], [4.364, 10.025, 6.499], [3.493, 1.878, 5.438], [5.195, 7.577, 10.373], [0.625, 5.998, 2.6], [8.457, 1.602, 2.301]], "Si": [[4.563, 9.051, 0.188], [1.355, 7.71, 5.672], [7.934, 8.506, 2.737], [1.217, 4.55, 3.129], [5.125, 1.265, 10.118], [4.412, 8.4, 6.26], [7.187, 8.008, 5.412], [2.304, 5.436, 9.365], [8.498, 3.595, 7.171], [4.925, 5.968, 0.197], [1.66, 8.176, 0.193], [9.397, 1.501, 9.294], [7.631, 0.76, 1.251], [4.201, 4.681, 2.905], [0.833, 4.989, 6.706], [2.941, 2.742, 6.729], [4.833, 0.912, 5.685], [0.488, 7.589, 2.792], [5.65, 3.032, 7.615], [0.566, 3.524, 0.415], [6.82, 5.896, 3.605]], "Y": [[6.63, 6.605, 8.285], [8.747, 3.08, 3.771], [8.359, 5.953, 0.789], [4.278, 1.096, 2.548], [1.855, 0.523, 9.363], [9.504, 8.728, 8.259]]}}, "structure_relaxed_by_dft": {"cubic_cell_side_angstrom": 10.443, "positions_angstrom": {"O": [[1.726, 4.019, 9.807], [7.445, 6.426, 4.995], [5.303, 10.126, 9.648], [4.201, 5.66, 1.598], [0.529, 9.021, 9.885], [9.705, 4.728, 7.116], [0.738, 8.232, 4.233], [7.972, 8.902, 4.277], [2.734, 4.823, 3.622], [3.895, 5.5, 9.444], [10.149, 0.482, 8.332], [4.246, 3.685, 7.227], [6.921, 4.161, 7.508], [6.364, 5.393, 10.308], [0.187, 3.868, 4.125], [1.287, 3.517, 1.849], [5.479, 0.624, 4.257], [9.68, 4.394, 0.397], [2.636, 1.663, 7.858], [8.414, 2.774, 5.84], [6.95, 7.181, 2.512], [0.571, 8.369, 6.884], [7.685, 8.171, 6.906], [6.119, 1.34, 1.034], [1.647, 5.735, 7.911], [5.649, 2.394, 9.122], [3.609, 1.374, 0.223], [7.52, 9.628, 1.684], [4.851, 7.587, 7.543], [0.969, 6.101, 5.55], [2.99, 8.972, 10.086], [2.945, 7.953, 5.678], [1.702, 6.608, 10.336], [8.311, 0.728, 10.184], [5.589, 8.222, 5.147], [0.241, 1.999, 10.31], [4.497, 9.522, 1.72], [5.894, 1.76, 6.637], [4.542, 3.188, 2.58], [1.671, 3.634, 6.401], [5.325, 5.384, 3.876], [8.352, 7.187, 9.426], [8.778, 2.752, 8.543], [7.757, 4.807, 2.865], [1.503, 8.352, 1.787], [9.382, 7.859, 2.247], [4.35, 10.038, 6.489], [3.534, 1.9, 5.431], [5.19, 7.573, 10.401], [0.611, 5.999, 2.618], [8.494, 1.573, 2.277]], "Si": [[4.558, 9.054, 0.22], [1.34, 7.696, 5.669], [7.936, 8.497, 2.72], [1.211, 4.556, 3.133], [5.127, 1.252, 10.127], [4.394, 8.417, 6.263], [7.171, 8.011, 5.397], [2.279, 5.459, 9.348], [8.521, 3.585, 7.179], [4.896, 5.969, 0.203], [1.649, 8.181, 0.188], [9.425, 1.51, 9.307], [7.654, 0.749, 1.237], [4.192, 4.68, 2.92], [0.843, 4.988, 6.704], [2.967, 2.735, 6.732], [4.861, 0.915, 5.684], [0.49, 7.594, 2.793], [5.674, 3.017, 7.624], [0.575, 3.55, 0.402], [6.818, 5.889, 3.591]], "Y": [[6.59, 6.623, 8.276], [8.735, 3.05, 3.782], [8.332, 5.944, 0.768], [4.304, 1.086, 2.572], [1.868, 0.529, 9.355], [9.477, 8.751, 8.251]]}}, "run_times": ["a learned potential's quench at 7 K/ps in LAMMPS, 4 melts to a run, 4 runs (401 atoms): 3,022 to 4,786 s each on 4 vCPUs (AMD EPYC).", "a learned potential's quench of 6 small cells in LAMMPS (78 atoms): 164 s on 4 vCPUs (AMD EPYC).", "r²SCAN relaxation, 6 runs (78 atoms): 27 to 89 s each on 16 vCPUs (AMD EPYC, Intel Xeon).", "r²SCAN single point, 6 runs (78 atoms): 6 to 11 s each on 16 vCPUs (AMD EPYC, Intel Xeon).", "HSE06 single point, 6 runs (78 atoms): 12 to 35 s each on 16 vCPUs (AMD EPYC, Intel Xeon)."]}